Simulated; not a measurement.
{"formula": "BaSnPoO6", "space_group": "P312", "property": "effective masses", "method": {"name": "r²SCAN without spin–orbit coupling or phonons, as the bare bands' conductivity masses, averaged over each edge's carriers at 300 K", "program": "The DFT code and BoltzTraP2 26.3.1"}, "notes": ["A carrier's mass is the harmonic mean over directions.", "The distance to the next band is the least at one k-point, among the states within 0.1 eV of the edge.", "Spin–orbit coupling on its heavy atoms can change the masses markedly.", "Coordinates of k are in the reciprocal axes of the conventional cell.", "The remaining notes are on the crystal's structure and ground state.", "Nearly all the compounds of Po from which the hull is built are copies of like elements' compounds, so a missing competing phase is likelier than usual.", "The gap of an oxide of Zn, Cd, In or tetravalent Sn in r²SCAN is often half the real one."], "caution": "Some of these results are doubtful; see the notes after them.", "structure": {"cell": {"a": 5.489, "c": 5.787}, "sites": [["Ba", "1a", 0, 0, 0], ["Sn", "1d", "1/3", "2/3", 0.5], ["Po", "1f", "2/3", "1/3", 0.5], ["O", "6l", 0.3842, 0.0033, 0.7]], "relaxed_in": "r²SCAN", "starting_structure": "a guess, made by putting other elements into another crystal's structure, with its cell estimated from like compounds, by learned potentials and a fit to DFT's volumes"}, "values": {"electron_mass_mₑ": 0.63, "electron_masses_by_direction_mₑ": {"in the ab plane": 0.57, "along c": 0.8}, "electron_density_of_states_mass_mₑ": 0.61, "effective_density_of_conduction_states_at_300_K_per_cm3": 1.2e+19, "conduction_bottom_at": "Γ", "distance_to_the_next_conduction_band_eV": 3.66, "hole_mass_mₑ": 5.1, "hole_masses_by_direction_mₑ": {"in the ab plane": 6.4, "along c": 3.6}, "hole_density_of_states_mass_mₑ": 20, "effective_density_of_valence_states_at_300_K_per_cm3": 2.2e+21, "valence_top_at": "near k = (0.12, 0.12, 0.07)", "distance_to_the_next_valence_band_eV": 0.0}, "ground_state": {"method": "r²SCAN", "program": "dft", "energy_above_hull_meV_per_atom": 20, "magnetic_order": "none"}, "notes_on_the_results": {"on_the_method": {"known_error": "We have no test on bands as narrow as its holes', whose masses depend strongly on the functional, and whose real carriers often hop as small polarons, while in our tests the electrons' masses of 12 semiconductors were 8% off HSE06's."}}, "run_times": {"this_property": ["r²SCAN single point with band energies, 3 runs (9 atoms, 81 k-points): from 11 s (bands at 1 k-point) to 36 s (bands at 112 k-points) on 4 vCPUs (Intel Xeon), summing to 79 s.", "r²SCAN single point with band energies, 3 runs (9 atoms, 81 k-points): from 23 s to 35 s (both of those: bands at 320 k-points) on 16 vCPUs (Intel Xeon), summing to 82 s.", "BoltzTraP2, band interpolation and Boltzmann transport (9 atoms, 6 bands, 410 irreducible k-points): 8 s on 4 vCPUs (Intel Xeon).", "Together these used 28 vCPU-minutes."]}}